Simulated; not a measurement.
{"series": "On bare amorphous Al₂O₃, HL hands one L to one Al atom, while the rest of it bonds to an O atom", "what_changes": "the ligand L", "about": "These values are gathered from the members' own records, and the series may have further members that aren't given here. A pair of members is compared in the methods that have both. The methods disagree on it if two put it in opposite orders, each by more than any stated margin, and it's otherwise too close to tell if one is within that margin. Signs are counted likewise. A percentage is null where the mean size is within the margin. Agreement between methods doesn't show that they're right.", "quantities": [{"quantity": "the adsorption energy, in eV", "methods_and_checks": ["A model of a step in thermal atomic layer etching. Materials and reagents are varied systematically, so this pair needn't be a known or workable etch. A star marks what is bound to the surface. Each gas is the one written molecule, though some would condense or form dimers, as those of Al and Ga do strongly. Plane-wave PAW DFT on slabs in the DFT code, with no zero-point terms. A learned potential proposed the structures, r²SCAN+rVV10 converged them, and any other method is a single point on those. This sort of step hasn't been checked against measurements on surfaces. RPBE has no dispersion term, so can put a state that dispersion binds, as it does a large adsorbed molecule, far too high. The methods' agreement is therefore also counted without it. A search with twice the effort and another seed led DFT to a highest saddle or a product over 0.1 eV lower in 8 of 28 repeated cases (by up to 1.19 eV), and to another sort of outcome in 3. On bare oxides alone, it found a lower one in 4 of 7."], "members": [{"member": "acac", "note": "O* + Hacac → O–H* + acac*. acac is acetylacetonate. Its own record lists a doubt. ", "r²SCAN+rVV10": -1.84, "HSE06-D3(BJ)": -1.78, "rev-vdW-DF2": -1.75, "RPBE": -0.71, "ωB97M-V": -1.95}, {"member": "acnac", "note": "O* + Hacnac → O–H* + acnac*. acnac is 4-iminopent-2-en-2-olate. Its own record lists a doubt.", "r²SCAN+rVV10": -2.16, "HSE06-D3(BJ)": -2.16, "rev-vdW-DF2": -1.95, "RPBE": -0.8, "ωB97M-V": -2.18}, {"member": "hfac", "note": "O* + Hhfac → O–H* + hfac*. hfac is hexafluoroacetylacetonate. Its own record lists a doubt.", "r²SCAN+rVV10": -1.49, "HSE06-D3(BJ)": -1.31, "rev-vdW-DF2": -1.22, "RPBE": 0.0, "ωB97M-V": -1.47}], "agreement": {"margin": 0.03, "all methods but RPBE": {"on_each_member's_sign": {"agree": 3, "disagree": 0}, "on_each_pair's_order": {"agree": 3, "disagree": 0}}, "all methods": {"on_each_member's_sign": {"agree": 2, "disagree": 0, "too_close_to_tell": 1}, "on_each_pair's_order": {"agree": 3, "disagree": 0}}, "HSE06-D3(BJ) against r²SCAN+rVV10": {"on_each_member's_sign": {"agree": 3, "disagree": 0}, "on_each_pair's_order": {"agree": 3, "disagree": 0}, "mean_difference": 0.08, "mean_absolute_difference_as_percent_of_the_mean_size": 4.4, "mean_absolute_difference_in_changes_between_members_as_percent_of_their_mean_size": 26.9}, "rev-vdW-DF2 against r²SCAN+rVV10": {"on_each_member's_sign": {"agree": 3, "disagree": 0}, "on_each_pair's_order": {"agree": 3, "disagree": 0}, "mean_difference": 0.19, "mean_absolute_difference_as_percent_of_the_mean_size": 10.4, "mean_absolute_difference_in_changes_between_members_as_percent_of_their_mean_size": 26.9}, "ωB97M-V against r²SCAN+rVV10": {"on_each_member's_sign": {"agree": 3, "disagree": 0}, "on_each_pair's_order": {"agree": 3, "disagree": 0}, "mean_difference": -0.0367, "mean_absolute_difference_as_percent_of_the_mean_size": 2.7, "mean_absolute_difference_in_changes_between_members_as_percent_of_their_mean_size": 19.4}, "RPBE against r²SCAN+rVV10": {"on_each_member's_sign": {"agree": 2, "disagree": 0, "too_close_to_tell": 1}, "on_each_pair's_order": {"agree": 3, "disagree": 0}, "mean_difference": 1.33, "mean_absolute_difference_as_percent_of_the_mean_size": 72.5, "mean_absolute_difference_in_changes_between_members_as_percent_of_their_mean_size": 53.7}}}, {"quantity": "the reaction energy, in eV", "methods_and_checks": ["A model of a step in thermal atomic layer etching. Materials and reagents are varied systematically, so this pair needn't be a known or workable etch. A star marks what is bound to the surface. Each gas is the one written molecule, though some would condense or form dimers, as those of Al and Ga do strongly. Plane-wave PAW DFT on slabs in the DFT code, with no zero-point terms. A learned potential proposed the structures, r²SCAN+rVV10 converged them, and any other method is a single point on those. This sort of step hasn't been checked against measurements on surfaces. RPBE has no dispersion term, so can put a state that dispersion binds, as it does a large adsorbed molecule, far too high. The methods' agreement is therefore also counted without it. A search with twice the effort and another seed led DFT to a highest saddle or a product over 0.1 eV lower in 8 of 28 repeated cases (by up to 1.19 eV), and to another sort of outcome in 3. On bare oxides alone, it found a lower one in 4 of 7."], "members": [{"member": "acac", "note": "O* + Hacac → O–H* + acac*. acac is acetylacetonate. The surface after is in the lowest form that was found with the ligand on that atom, and not the path's own. The surface's own O may have changed sites or bonds in it. Its own record lists a doubt.", "r²SCAN+rVV10": -3.17, "rev-vdW-DF2": -2.98, "RPBE": -2.13, "HSE06-D3(BJ)": -3.08, "ωB97M-V": -3.22}, {"member": "acnac", "note": "O* + Hacnac → O–H* + acnac*. acnac is 4-iminopent-2-en-2-olate. The surface after is in the lowest form that was found with the ligand on that atom, and not the path's own. The surface's own O may have changed sites or bonds in it. Its own record lists a doubt.", "r²SCAN+rVV10": -3.19, "rev-vdW-DF2": -3.01, "RPBE": -2.1, "HSE06-D3(BJ)": -3.13, "ωB97M-V": -3.23}, {"member": "hfac", "note": "O* + Hhfac → O–H* + hfac*. hfac is hexafluoroacetylacetonate. The surface after is in the lowest form that was found with the ligand on that atom, and not the path's own. The surface's own O may have changed sites or bonds in it. Its own record lists a doubt.", "r²SCAN+rVV10": -3.15, "rev-vdW-DF2": -2.87, "RPBE": -1.82, "HSE06-D3(BJ)": -2.91, "ωB97M-V": -3.14}], "agreement": {"margin": 0.03, "all methods but RPBE": {"on_each_member's_sign": {"agree": 3, "disagree": 0}, "on_each_pair's_order": {"agree": 1, "disagree": 0, "too_close_to_tell": 2}}, "all methods": {"on_each_member's_sign": {"agree": 3, "disagree": 0}, "on_each_pair's_order": {"agree": 1, "disagree": 0, "too_close_to_tell": 2}}, "rev-vdW-DF2 against r²SCAN+rVV10": {"on_each_member's_sign": {"agree": 3, "disagree": 0}, "on_each_pair's_order": {"agree": 1, "disagree": 0, "too_close_to_tell": 2}, "mean_difference": 0.217, "mean_absolute_difference_as_percent_of_the_mean_size": 6.8, "mean_absolute_difference_in_changes_between_members_as_percent_of_their_mean_size": null}, "HSE06-D3(BJ) against r²SCAN+rVV10": {"on_each_member's_sign": {"agree": 3, "disagree": 0}, "on_each_pair's_order": {"agree": 1, "disagree": 0, "too_close_to_tell": 2}, "mean_difference": 0.13, "mean_absolute_difference_as_percent_of_the_mean_size": 4.1, "mean_absolute_difference_in_changes_between_members_as_percent_of_their_mean_size": null}, "ωB97M-V against r²SCAN+rVV10": {"on_each_member's_sign": {"agree": 3, "disagree": 0}, "on_each_pair's_order": {"agree": 1, "disagree": 0, "too_close_to_tell": 2}, "mean_difference": -0.0267, "mean_absolute_difference_as_percent_of_the_mean_size": 1.1, "mean_absolute_difference_in_changes_between_members_as_percent_of_their_mean_size": null}, "RPBE against r²SCAN+rVV10": {"on_each_member's_sign": {"agree": 3, "disagree": 0}, "on_each_pair's_order": {"agree": 1, "disagree": 0, "too_close_to_tell": 2}, "mean_difference": 1.15, "mean_absolute_difference_as_percent_of_the_mean_size": 36.4, "mean_absolute_difference_in_changes_between_members_as_percent_of_their_mean_size": null}}}]}